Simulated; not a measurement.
{"property": "ideal shear strength", "host": "MoSi2", "host_structure": "C40", "load": "shear on (0 0 0 1) along [-1 2 -1 0]", "series": ["Ideal strengths of C40 MoSi2", "The ideal strength of C40 crystals in shear on (0 0 0 1) along [-1 2 -1 0]"], "definition": "The crystal's (0 0 0 1) planes, whose normal is z, are sheared evenly towards [-1 2 -1 0], which is x, with its atoms and the other five stresses relaxed. The ideal strength is the first peak of the true stress against the engineering strain, along a path that keeps the cell's periodicity and the symmetry that the load leaves. It is an upper bound for a crystal with no defects, and real ones usually fail far below it.", "method": "r²SCAN, PBEsol and RPBE each relaxed the crystal and followed its own path, in VASP 6.6.1 (a patched build), in a cell of 9 atoms with 972 k-points and Methfessel–Paxton smearing of 0.2 eV. All values are from plane waves to 600 eV and the PAW datasets Mo_sv_GW and Si. Stresses were corrected for the basis's Pulay stress. An optimiser of ours relaxed whatever the load's symmetry leaves free, until what was left should change the stress by about 1% or 0.02 GPa, though a point, even the peak, can be some 6% high where the crystal is about to give way. The highest point was then nudged, within that symmetry, and relaxed again more tightly. A fall of under 2% or 0.12 GPa isn't counted as a peak. The peak is the highest calculated point, so its strain can be off by half a step, and its stress can be about 2% low. The runs had no spin, and at the highest stress a start from parallel moments found no lower state. r²SCAN's path was tested near its highest stress, and further back if it was unstable there. The test took the phonons by finite displacements (Phonopy), at Γ alone, and long waves in every direction from the elastic constants under that stress. It misses instabilities at other wavevectors, and any that has healed by that strain. Wavevectors are in the conventional cell's reciprocal vectors. There is no spin–orbit coupling, zero-point motion or temperature.", "known_errors": "On the cases calculated so far, the main method missed its check against published measurements, most of them taken from abstracts or at second hand: a crystal's lowest limit in shear differed from the stress at an indenter's first pop-in by 38% (1.9 GPa) at the median of 22 crystals, and was the higher in 12, and the order was right in 83% of the pairs whose measurements differ by over 30%. In a sample of cases, a finer k-mesh with less smearing moved most peaks by under 1%, but several metals' by up to 7%. Where a curve pauses, the mesh can also decide whether that pause counts as the first peak, and so change the value severalfold. Single points in a second code, our DFT code, on the same structures gave most peak stresses within 2%, and all over 1 GPa within 6%. A metal's first slope is less certain than its peak. ", "doubts": ["Some of these results are doubtful; see the notes after them."], "peak_stress_GPa": {"r2SCAN": 26.8, "PBEsol": 24.3, "RPBE": 23.2}, "agreement": "The methods span 3.6 GPa, or 15% of their mean size.", "strain_at_the_peak_percent": {"r2SCAN": 21.0, "PBEsol": 19.2, "RPBE": 20.1}, "how_the_path_ends": {"r2SCAN, PBEsol and RPBE": "The stress passes through a smooth peak."}, "earlier_instability": "In r²SCAN no tested phonon or long wave is clearly unstable at a strain of 19.8%, where the stress is 99% of its highest.", "peak_stress_over_modulus_under_this_load_r2SCAN": 0.171, "unstrained_crystal": {"space_group": "P6_222 (180)", "conventional_cell_to_which_the_indices_refer": {"r2SCAN": {"a_ang": 4.584, "c_ang": 6.577, "gamma": 120.0}, "PBEsol": {"a_ang": 4.576, "c_ang": 6.57, "gamma": 120.0}, "RPBE": {"a_ang": 4.63, "c_ang": 6.634, "gamma": 120.0}}, "modulus_under_this_load_from_the_elastic_constants_r2SCAN_GPa": 157, "the_same_from_a_parabola_through_the_path's_first_three_points_r2SCAN_GPa": 157, "structure_r2SCAN": {"cell_ang": [[-2.292, -3.97, 0.0], [4.584, 0.0, 0.0], [0.0, 0.0, 6.577]], "atoms_ang": ["Mo -1.146 -1.985 3.288", "Mo 2.292 0.000 1.096", "Mo 1.146 -1.985 5.480", "Si 1.126 -0.650 3.288", "Si 2.292 -2.669 1.096", "Si 3.458 -0.650 5.480", "Si 1.166 -3.320 3.288", "Si 0.000 -1.301 1.096", "Si -1.166 -3.320 5.480"]}}, "path_r2SCAN": {"columns": ["strain_percent", "stress_GPa", "energy_meV_per_atom", "volume_change_percent", "strain_along_z_percent", "the_Mo–Si_bond_that_stretches_most_ang"], "rows": ["0.0 | 0.0 | 0.0 | 0.0 | 0.0 | 2.567", "1.4 | 2.19 | 1.3 | 0.0 | 0.0 | 2.578", "3.5 | 5.46 | 8.0 | 0.1 | 0.1 | 2.596", "7.0 | 10.8 | 31.7 | 0.2 | 0.3 | 2.63", "10.5 | 15.9 | 70.5 | 0.4 | 0.6 | 2.668", "14.0 | 20.5 | 123.5 | 0.7 | 1.1 | 2.711", "17.5 | 24.5 | 189.0 | 1.2 | 1.7 | 2.758", "19.8 | 26.4 | 238.0 | 1.5 | 2.3 | 2.796", "20.6 | 26.7 | 254.8 | 1.6 | 2.6 | 2.804", "21.0 | 26.8 | 264.4 | 1.6 | 2.7 | 2.809", "21.4 | 26.2 | 274.3 | 1.7 | 2.9 | 2.811", "21.9 | 17.2 | 280.4 | 1.8 | 2.7 | 2.762", "22.8 | 14.9 | 291.2 | 2.1 | 2.8 | 2.756", "24.5 | 0.46 | 297.8 | 3.8 | 5.4 | 2.648"]}, "tests_of_stability_r2SCAN": {"columns": ["strain_percent", "lowest_phonon", "stiffness_of_the_softest_long_wave_GPa"], "rows": ["19.8 | 3.67 THz at Γ | 58.0"]}, "path_PBEsol_strain_percent_and_stress_GPa": "0.0 0.0; 1.4 2.09; 3.5 5.2; 7.0 10.3; 10.5 15.1; 14.0 19.4; 17.5 23.1; 19.2 24.3; 21.0 23.7", "path_RPBE_strain_percent_and_stress_GPa": "0.0 0.0; 1.4 1.94; 3.5 4.84; 7.0 9.58; 10.5 14.1; 14.0 18.1; 17.5 21.5; 19.2 22.8; 20.1 23.2; 21.0 23.0; 21.4 21.2; 21.9 14.2; 22.8 11.9; 24.5 0.42", "at_the_highest_stress_r2SCAN": {"space_group": "C2 (5)", "stresses_xx_yy_zz_yz_xz_xy_GPa_tension_positive": [0.01, -0.01, 0.01, 0.0, 26.8, 0.0], "bonds_in_the_cell_with_their_lengths_unstrained_and_here_ang": ["2 Mo–Si: 2.57 to 2.81", "2 Mo–Si: 2.57 to 2.80", "2 Si–Si: 2.55 to 2.77", "2 Si–Si: 2.55 to 2.65", "4 Mo–Si: 2.57 to 2.66", "1 Mo–Si: 2.67 to 2.73", "2 Mo–Si: 2.64 to 2.68", "11 more sets", "2 Mo–Si: 2.64 to 2.58", "4 Mo–Si: 2.57 to 2.48", "1 Mo–Si: 2.67 to 2.57"], "new_neighbours_ang": ["2 Si–Si: 2.80", "1 Mo–Mo: 2.87"], "structure": {"cell_ang": [[-2.282, -3.947, 0.0], [4.563, 0.0, 0.0], [1.381, 0.0, 6.754]], "atoms_ang": ["Mo -0.475 -1.991 3.374", "Mo 2.512 0.012 1.126", "Mo 2.316 -1.991 5.632", "Si 1.760 -0.695 3.382", "Si 2.512 -2.554 1.126", "Si 4.645 -0.695 5.623", "Si 1.774 -3.332 3.394", "Si 0.230 -1.208 1.126", "Si 0.068 -3.332 5.611"]}}, "notes_on_the_results": {"doubts": ["This crystal was treated as a metal, though r²SCAN gives it a gap of about 0.2 eV, so no hybrid was run."]}, "run_times": ["r²SCAN relaxation of the crystal, in VASP (9 atoms): 336 s on 32 vCPUs (AMD EPYC).", "r²SCAN relaxations along the path, in VASP, 6 runs (9 atoms): 692 to 2,497 s each on 32 vCPUs (AMD EPYC, Intel Xeon).", "r²SCAN single point at the peak, and a trial of moments, in VASP (9 atoms): 494 s on 32 vCPUs (AMD EPYC).", "r²SCAN phonons and stiffness of the unstrained crystal, in VASP (36 atoms): 5,194 s on 32 vCPUs (AMD EPYC).", "r²SCAN phonons and stiffness of the strained crystal, in VASP (9 atoms): 5,546 s on 32 vCPUs (AMD EPYC).", "PBEsol relaxation of the crystal, in VASP (9 atoms): 80 s on 32 vCPUs (AMD EPYC).", "PBEsol relaxations along the path, in VASP (9 atoms): 1,316 s on 32 vCPUs (AMD EPYC).", "RPBE relaxation of the crystal, in VASP (9 atoms): 117 s on 32 vCPUs (Intel Xeon).", "RPBE relaxations along the path, in VASP, 2 runs (9 atoms): 1,250 to 1,529 s each on 32 vCPUs (AMD EPYC, Intel Xeon)."]}